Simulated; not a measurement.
{"material": "Pnma LaGaO₃(001) on F-43m ZnTe(110)", "family": "junctions of semiconductors and insulators", "design": {"substrate": "ZnTe", "film": "LaGaO3", "fit": 1}, "method": "One abrupt interface between two stoichiometric slabs in vacuum, at 0 K, with the film strained to the substrate. Each crystal was relaxed beforehand in r²SCAN+rVV10 in VASP. The learned potential PET-MAD ranked its faces and endings, and with D3 chose the arrangement, and but for a ferromagnet set the film's thinning and inner displacements and each slab's far face, which DFT holds as they are. r²SCAN+rVV10 in our DFT code (PAW, 480 eV, dipole correction) relaxed up to 6 Å on each side of the interface, and the same atoms of each slab alone, for up to three pairs of endings. The values are those of the pair with the highest work of separation less what its two cuts cost in the potential. Band edges are those of the unstrained bulk crystals in HSE06, plus any spin–orbit shift from r²SCAN in VASP, lined up by the atoms' potentials in each slab's middle, and followed to the interface along any field there.", "check_against_measurements": {"summary": "The valence offsets were compared with published measurements on 103 pairs, whatever face was measured, and the conduction offsets on 40, many of them derived from measured gaps. They were 0.91 and 0.93 eV off (root mean square). Half of the valence offsets were within 0.38 eV, but 19 missed by over 1 eV, and the worst by 3.9 eV. Sorted afterwards, those with a face that is said to be made neutral by a partly filled plane, or with a warning of a field, did no better than predicting no change, and those with a gap of over 6 eV were about 1.2 eV off. The work and the dipole are unchecked. About a fifth of the library was added after this comparison: most of its magnets, ordered alloys and semimetals, every crystal of over 24 atoms, and those with Pr, Nd or a noble gas.", "properties": {"valence offset": {"bar": "missed, with a mean error in a change of 0.92 eV, against a bar of 0.35 and 1.76 for predicting no change", "least_change_taken_as_resolved": "0.95 eV"}, "conduction offset": {"bar": "missed, with a mean error in a change of 0.70 eV, against a bar of 0.35 and 1.42 for predicting no change", "least_change_taken_as_resolved": "0.95 eV"}}}, "known_limit": "An outer plane is only partly filled on LaGaO₃(001) (which keeps O₂ of a plane of O₄). Such a face's bare levels may be far from a real surface's, and so may the line-up where the crystals hardly bond. The comparison with measurements didn't count these among its partly filled polar planes. Where a line on other endings gives only their values, their warnings weren't printed. Such an ending may have a field, charge in its bands, next to no gap or rearranged atoms, as about half of those in a test of junctions did. Our DFT code often warns that a k-mesh, which is shifted off Γ, lacks the crystal's symmetry. For 107 bulk crystals with that warning, the HSE06 gaps were within 0.1 eV of VASP's. Its effect on the slabs is untested.", "warnings": ["Nothing tests whether the two crystals would react, or whether this interface could be grown. Other faces, endings or oxygen contents can give very different values."], "substrate": {"formula": "ZnTe", "space_group": "F-43m", "lattice_lengths_A": [6.085, 6.085, 6.085], "face": "(110)", "cells_in_the_ending": 1, "outer_planes_before_relaxing": "ZnTe, ZnTe at 2.2 Å", "hse06_gap_eV": 2.03, "spin_orbit_coupling_included": true, "bare_ionisation_energy_eV": 5.37, "bare_electron_affinity_eV": 3.34}, "film": {"formula": "LaGaO3", "space_group": "Pnma", "lattice_lengths_A": [5.491, 7.771, 5.51], "face": "(001)", "cells_in_the_ending": 1, "outer_planes_before_relaxing": "O₂, O at 1.1 Å, La₂Ga₂ at 1.5 Å, O at 1.9 Å", "hse06_gap_eV": 5.5, "spin_orbit_coupling_included": true, "bare_ionisation_energy_eV": 7.91, "bare_electron_affinity_eV": 2.41}, "fit": "2 cells of LaGaO₃(001) on 3 of ZnTe(110), with [010] along [1-1-2], in 78.6 Å² and 194 atoms; the film is strained by −4.0% and −4.1% in the plane and +3.2% along its normal", "values": {"valence_offset_eV": -3.02, "conduction_offset_eV": 0.45, "work_of_separation_J_per_m2": 0.67, "shortest_distance_across_A": 1.97, "interface_dipole_eV": -0.49, "alignment": "straddling (type I), with the lower conduction edge in ZnTe and the higher valence edge in ZnTe"}, "standard_errors": {}, "definitions": {"valence_offset_eV": "The film's valence edge less the substrate's.", "conduction_offset_eV": "The film's conduction edge less the substrate's.", "work_of_separation_J_per_m2": "The energy to part the interface into two relaxed slabs, with the film still strained.", "shortest_distance_across_A": "The shortest distance between an atom of the substrate and one of the film.", "interface_dipole_eV": "How far joining raises the film's levels against the substrate's, from where a common vacuum level puts them."}, "search": ["the learned potential PET-MAD, with D3's dispersion, relaxed 64 placings of 2 pairs of endings, and has a work of separation of 0.74 J/m² for this one", "ZnTe ends, before relaxing and in one cell of its face, in ZnTe, ZnTe at 2.2 Å", "LaGaO₃ ends, before relaxing and in one cell of its face, in O₂, O at 1.1 Å, La₂Ga₂ at 1.5 Å, O at 1.9 Å"], "other_endings": ["in the same DFT with LaGaO₃ ending in O₂, O at 0.9 Å, La₂Ga₂ at 1.2 Å, O at 1.6 Å, which ranks 0.23 J/m² behind: valence offset −3.00 eV, conduction offset +0.47 eV, dipole −0.54 eV and work of separation 0.46 J/m²"], "bonding": "shortest distance across 1.97 Å (O–Zn, the film's atom first); contacts within 1.17 times their covalent radii and 0.7 Å of both atoms' shortest: O–Zn 3.8 per nm² at 1.97–2.12 Å, La–Te 5.1 per nm² at 3.21–3.73 Å", "structure": {"cell_A": [[4.303, 6.085, 0.0], [-8.606, 6.085, 0.0], [0.0, 0.0, 51.84]], "symbols": "Zn Te Zn Te Zn Te Zn Te Zn Te Zn Te Zn Te Zn Te Zn Te Zn Te Zn Te Zn Te Zn Te Zn Te Zn Te Zn Te Zn Te Zn Te Zn Te Zn Te Zn Te Zn Te Zn Te Zn Te Zn Te Zn Te Zn Te O O O La Ga Ga La O O O O O O La Ga Ga La O O O O O O La Ga Ga La O O O O O O La Ga Ga La O O O O O O La Ga Ga La O O O O O O La Ga Ga La O O O O O O La Ga Ga La O O O O O O La Ga Ga La O O O O O O La Ga Ga La O O O O O O La Ga Ga La O O O O O O La Ga Ga La O O O O O O La Ga Ga La O O O O O O La Ga Ga La O O O O O O La Ga Ga La O O O", "substrate_atoms": 54, "positions_from_the_learned_potential_A": [[-4.31, 5.62, 7.44], [-2.15, 10.49, 6.71], [-2.15, 9.14, 8.97], [-4.31, 7.61, 9.08], [-4.3, 12.16, 11.23], [-2.15, 10.63, 11.18], [-2.15, 9.13, 13.35], [-4.3, 7.61, 13.35], [-4.3, 6.09, 15.5], [-2.15, 10.65, 15.5], [-2.15, 9.13, 17.65], [-4.3, 7.61, 17.65], [-4.31, 6.09, 19.81], [-6.48, 4.62, 19.69], [-2.2, 9.03, 21.66], [-4.32, 7.59, 21.98], [-4.3, 5.82, 23.93], [-2.14, 10.55, 23.7], [-4.31, 11.7, 7.44], [2.15, 4.4, 6.71], [2.15, 3.06, 8.97], [-0.0, 1.53, 9.08], [0.0, 6.07, 11.23], [2.15, 4.55, 11.18], [-6.45, 9.13, 13.35], [-0.0, 1.52, 13.35], [0.0, 0.0, 15.5], [2.15, 4.56, 15.5], [2.15, 3.04, 17.65], [-0.0, 1.52, 17.65], [-0.01, 0.07, 19.87], [2.19, 4.56, 19.83], [2.18, 3.09, 22.04], [0.06, 1.55, 22.06], [-4.18, 12.08, 24.19], [2.14, 4.71, 24.16], [-0.01, 5.62, 7.44], [-2.15, 4.4, 6.71], [-2.15, 3.06, 8.97], [-0.0, 7.61, 9.08], [-4.3, 6.07, 11.23], [-2.15, 4.55, 11.18], [-2.15, 3.04, 13.35], [0.0, 7.61, 13.35], [-0.0, 6.09, 15.5], [-2.15, 4.56, 15.5], [-2.15, 3.04, 17.65], [-0.0, 7.61, 17.65], [0.03, 6.05, 19.77], [-2.15, 4.57, 19.81], [-2.1, 3.01, 21.94], [0.0, 7.65, 21.85], [-0.06, 6.13, 23.93], [-2.11, 4.48, 24.14], [-2.46, 8.84, 45.13], [-1.85, 3.62, 45.12], [-2.12, 6.22, 44.54], [-6.45, 4.71, 44.01], [-3.02, 4.63, 44.02], [-1.28, 7.82, 44.02], [-0.0, 4.72, 44.24], [-4.3, 3.17, 43.9], [-2.16, 8.24, 42.41], [-4.26, 5.7, 42.87], [-0.05, 6.76, 42.8], [-2.16, 4.19, 42.39], [-2.14, 1.65, 41.57], [-2.16, 6.21, 41.17], [-5.36, 6.21, 41.22], [-3.22, 9.26, 41.2], [-4.28, 3.14, 41.24], [-4.31, 7.75, 40.81], [-1.97, 8.72, 39.76], [-4.36, 5.2, 39.91], [0.22, 7.18, 39.72], [-2.25, 3.66, 39.7], [-2.13, 6.21, 38.79], [-6.41, 4.67, 38.36], [-3.22, 4.7, 38.36], [-1.07, 7.74, 38.36], [-0.03, 4.73, 38.37], [-4.31, 3.19, 37.94], [-2.35, 8.31, 37.01], [-4.19, 5.74, 37.03], [-0.2, 6.79, 36.87], [-2.04, 4.22, 36.86], [-2.16, 1.67, 35.95], [-2.18, 6.25, 35.52], [-5.37, 6.22, 35.52], [-3.22, 9.26, 35.52], [-4.26, 3.15, 35.53], [-4.28, 7.73, 35.1], [-1.94, 8.7, 34.16], [-4.4, 5.18, 34.18], [0.22, 7.18, 34.03], [-2.25, 3.66, 34.01], [-2.13, 6.21, 33.1], [-6.41, 4.67, 32.67], [-3.22, 4.7, 32.68], [-1.07, 7.74, 32.68], [-0.03, 4.73, 32.68], [-4.31, 3.19, 32.25], [-2.26, 8.27, 31.22], [-4.22, 5.74, 31.38], [-0.12, 6.72, 31.29], [-2.08, 4.22, 31.09], [-2.15, 1.66, 30.21], [-2.14, 6.26, 29.8], [-5.38, 6.21, 29.85], [-3.24, 9.29, 29.86], [-4.28, 3.19, 29.86], [-4.33, 7.76, 29.56], [-2.12, 8.7, 28.29], [-4.23, 5.24, 28.63], [0.05, 7.25, 28.58], [-2.13, 3.69, 28.1], [-2.14, 6.26, 27.2], [-6.44, 4.65, 26.87], [-3.34, 4.78, 26.97], [-0.93, 7.72, 27.04], [0.04, 4.7, 26.96], [-4.37, 3.24, 26.61], [-4.55, 5.89, 25.9], [0.14, 6.81, 25.77], [1.84, 5.8, 45.13], [-6.15, 6.66, 45.12], [2.18, 3.18, 44.54], [-2.14, 1.66, 44.01], [-7.33, 7.67, 44.02], [3.03, 4.78, 44.02], [-4.3, 7.76, 44.24], [0.01, 0.13, 43.9], [2.14, 5.19, 42.41], [0.05, 2.66, 42.87], [-4.35, 9.8, 42.8], [-6.47, 7.23, 42.39], [-6.45, 4.69, 41.57], [2.15, 3.17, 41.17], [-1.06, 3.17, 41.22], [1.09, 6.21, 41.2], [0.02, 0.1, 41.24], [-0.01, 4.71, 40.81], [2.34, 5.68, 39.76], [-0.05, 2.16, 39.91], [-4.09, 10.22, 39.72], [-6.55, 6.7, 39.7], [2.17, 3.17, 38.79], [-2.11, 1.63, 38.36], [1.08, 1.66, 38.36], [3.24, 4.7, 38.36], [-4.33, 7.77, 38.37], [-0.01, 0.15, 37.94], [1.95, 5.27, 37.01], [0.11, 2.7, 37.03], [-4.5, 9.83, 36.87], [-6.35, 7.26, 36.86], [-6.46, 4.71, 35.95], [2.12, 3.21, 35.52], [-1.07, 3.18, 35.52], [1.08, 6.22, 35.52], [0.05, 0.11, 35.53], [0.02, 4.69, 35.1], [2.37, 5.66, 34.16], [-0.09, 2.14, 34.18], [-4.09, 10.22, 34.03], [-6.55, 6.7, 34.01], [2.17, 3.17, 33.1], [-2.11, 1.63, 32.67], [1.08, 1.66, 32.68], [3.24, 4.7, 32.68], [-4.33, 7.77, 32.68], [-0.01, 0.15, 32.25], [2.06, 5.23, 31.17], [0.07, 2.71, 31.37], [-4.41, 9.79, 31.33], [-6.41, 7.22, 31.15], [-6.42, 4.68, 30.21], [2.14, 3.18, 29.83], [-1.08, 3.18, 29.79], [1.08, 6.24, 29.8], [0.0, 0.13, 29.9], [0.07, 4.68, 29.39], [2.22, 5.79, 27.98], [-0.03, 2.09, 28.64], [-4.33, 10.32, 28.63], [-6.52, 6.69, 28.22], [2.16, 3.12, 27.32], [-2.15, 1.73, 26.64], [0.93, 1.69, 27.06], [-5.24, 10.71, 26.94], [-4.32, 7.76, 27.18], [-8.45, 6.2, 26.26], [-0.19, 2.68, 25.92], [-4.01, 9.62, 26.03]], "relaxed_positions_A": [[-4.31, 5.62, 7.44], [-2.15, 10.49, 6.71], [-2.15, 9.14, 8.97], [-4.31, 7.61, 9.08], [-4.3, 12.16, 11.23], [-2.15, 10.63, 11.18], [-2.15, 9.13, 13.35], [-4.3, 7.61, 13.35], [-4.3, 6.09, 15.5], [-2.15, 10.65, 15.5], [-2.15, 9.13, 17.65], [-4.3, 7.61, 17.65], [-4.31, 6.09, 19.82], [-6.48, 4.62, 19.68], [-2.21, 9.03, 21.63], [-4.33, 7.58, 21.99], [-4.32, 5.79, 23.92], [-2.14, 10.5, 23.71], [-4.31, 11.7, 7.44], [2.15, 4.4, 6.71], [2.15, 3.06, 8.97], [-0.0, 1.53, 9.08], [0.0, 6.07, 11.23], [2.15, 4.55, 11.18], [-6.45, 9.13, 13.35], [0.0, 1.52, 13.35], [0.0, 0.0, 15.5], [2.15, 4.56, 15.5], [2.15, 3.04, 17.65], [0.0, 1.52, 17.65], [-0.01, 0.07, 19.87], [2.19, 4.56, 19.84], [2.18, 3.08, 22.02], [0.05, 1.54, 22.09], [-4.17, 12.04, 24.19], [2.14, 4.7, 24.15], [-0.01, 5.62, 7.44], [-2.15, 4.4, 6.71], [-2.15, 3.06, 8.97], [-0.0, 7.61, 9.08], [-4.3, 6.07, 11.23], [-2.15, 4.55, 11.18], [-2.15, 3.04, 13.35], [0.0, 7.61, 13.35], [0.0, 6.09, 15.5], [-2.15, 4.56, 15.5], [-2.15, 3.04, 17.65], [0.0, 7.61, 17.65], [0.03, 6.04, 19.77], [-2.15, 4.56, 19.82], [-2.1, 3.01, 21.94], [-0.0, 7.65, 21.85], [-0.06, 6.16, 23.94], [-2.11, 4.48, 24.14], [-2.46, 8.84, 45.14], [-1.85, 3.62, 45.13], [-2.12, 6.22, 44.55], [-6.45, 4.71, 44.02], [-3.02, 4.63, 44.02], [-1.28, 7.82, 44.03], [-0.0, 4.72, 44.25], [-4.3, 3.17, 43.91], [-2.16, 8.24, 42.42], [-4.26, 5.7, 42.88], [-0.05, 6.76, 42.81], [-2.17, 4.19, 42.4], [-2.15, 1.65, 41.58], [-2.16, 6.21, 41.18], [-5.36, 6.21, 41.22], [-3.22, 9.26, 41.21], [-4.29, 3.14, 41.25], [-4.31, 7.75, 40.82], [-1.97, 8.72, 39.77], [-4.36, 5.2, 39.91], [0.21, 7.18, 39.73], [-2.25, 3.66, 39.71], [-2.13, 6.21, 38.8], [-6.41, 4.67, 38.37], [-3.22, 4.7, 38.37], [-1.07, 7.74, 38.37], [-0.03, 4.73, 38.38], [-4.31, 3.19, 37.95], [-2.35, 8.31, 37.02], [-4.19, 5.74, 37.04], [-0.2, 6.79, 36.88], [-2.04, 4.22, 36.87], [-2.16, 1.67, 35.96], [-2.18, 6.25, 35.52], [-5.37, 6.22, 35.53], [-3.22, 9.27, 35.53], [-4.26, 3.15, 35.54], [-4.28, 7.74, 35.1], [-1.94, 8.7, 34.17], [-4.4, 5.18, 34.19], [0.21, 7.18, 34.04], [-2.25, 3.66, 34.02], [-2.13, 6.21, 33.11], [-6.41, 4.67, 32.68], [-3.22, 4.7, 32.69], [-1.07, 7.74, 32.69], [-0.03, 4.73, 32.69], [-4.31, 3.19, 32.26], [-2.26, 8.27, 31.23], [-4.23, 5.74, 31.4], [-0.13, 6.71, 31.3], [-2.09, 4.22, 31.1], [-2.16, 1.67, 30.23], [-2.15, 6.26, 29.8], [-5.38, 6.21, 29.86], [-3.24, 9.29, 29.87], [-4.28, 3.19, 29.85], [-4.33, 7.76, 29.56], [-2.12, 8.71, 28.31], [-4.24, 5.24, 28.64], [0.04, 7.24, 28.59], [-2.14, 3.7, 28.13], [-2.15, 6.27, 27.23], [-6.44, 4.66, 26.91], [-3.34, 4.79, 26.97], [-0.94, 7.72, 27.06], [0.03, 4.7, 26.97], [-4.36, 3.23, 26.66], [-4.56, 5.89, 25.91], [0.13, 6.81, 25.78], [1.84, 5.8, 45.14], [-6.15, 6.66, 45.13], [2.18, 3.18, 44.55], [-2.14, 1.66, 44.02], [-7.33, 7.68, 44.02], [3.03, 4.78, 44.03], [-4.3, 7.76, 44.25], [0.0, 0.13, 43.91], [2.14, 5.19, 42.42], [0.05, 2.66, 42.88], [-4.35, 9.81, 42.81], [-6.47, 7.23, 42.4], [-6.45, 4.69, 41.58], [2.15, 3.17, 41.18], [-1.06, 3.17, 41.22], [1.09, 6.21, 41.21], [0.02, 0.1, 41.25], [-0.01, 4.71, 40.82], [2.34, 5.68, 39.77], [-0.05, 2.16, 39.91], [-4.09, 10.22, 39.73], [-6.55, 6.7, 39.71], [2.17, 3.17, 38.8], [-2.11, 1.63, 38.37], [1.08, 1.66, 38.37], [3.23, 4.7, 38.37], [-4.33, 7.77, 38.38], [-0.01, 0.15, 37.95], [1.95, 5.27, 37.02], [0.11, 2.7, 37.04], [-4.5, 9.83, 36.88], [-6.35, 7.26, 36.87], [-6.46, 4.71, 35.96], [2.12, 3.21, 35.52], [-1.07, 3.18, 35.53], [1.08, 6.22, 35.53], [0.04, 0.11, 35.54], [0.02, 4.69, 35.1], [2.36, 5.66, 34.17], [-0.1, 2.14, 34.19], [-4.09, 10.22, 34.04], [-6.55, 6.7, 34.02], [2.17, 3.17, 33.11], [-2.11, 1.63, 32.68], [1.08, 1.66, 32.69], [3.23, 4.7, 32.69], [-4.33, 7.77, 32.69], [-0.01, 0.15, 32.26], [2.06, 5.23, 31.18], [0.06, 2.72, 31.39], [-4.42, 9.79, 31.34], [-6.41, 7.23, 31.16], [-6.42, 4.68, 30.23], [2.14, 3.18, 29.83], [-1.07, 3.19, 29.81], [1.08, 6.24, 29.81], [-0.0, 0.13, 29.9], [0.06, 4.68, 29.41], [2.22, 5.79, 28.01], [-0.02, 2.1, 28.66], [-4.33, 10.33, 28.65], [-6.52, 6.7, 28.25], [2.16, 3.13, 27.33], [-2.16, 1.74, 26.67], [0.92, 1.69, 27.08], [-5.25, 10.72, 26.95], [-4.32, 7.77, 27.17], [-8.46, 6.2, 26.29], [-0.2, 2.68, 25.95], [-4.01, 9.63, 26.06]], "largest_force_eV_per_A": 0.01}, "run_times": ["structure search with the learned potential PET-MAD and D3 (194 atoms): 665 s on 16 vCPUs (AMD EPYC).", "r²SCAN+rVV10 potentials and edges of a bulk crystal in our DFT code, 2 runs (2 to 20 atoms): 4 to 6 s each on 16 vCPUs (AMD EPYC).", "HSE06 band edges of a bulk crystal in our DFT code (2 atoms): 26 s on 16 vCPUs (Intel Xeon).", "HSE06 band edges of a bulk crystal in our DFT code (20 atoms): 12 s on 60 vCPUs (AMD EPYC).", "r²SCAN+rVV10 relaxation of a slab in our DFT code, 5 runs (54 to 194 atoms): 51 to 884 s each on 16 vCPUs (AMD EPYC, Intel Xeon).", "r²SCAN+rVV10 single point of a slab in our DFT code, 5 runs (54 to 194 atoms): 31 to 356 s each on 16 vCPUs (AMD EPYC)."]}